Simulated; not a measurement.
{"subject": "Diffusion of O along the coherent interface of Ir(111) with Ru(0001)", "series": ["Solutes and the host's own atoms diffusing along the coherent interface of Ir(111) with Ru(0001), in which the moving element changes", "Diffusion of O along interfaces of Ir (fcc), in which the liner or cap changes"], "method": "Plane-wave PAW r²SCAN, at a cutoff of 570 eV, with no spin–orbit coupling, zero-point energy, tunnelling or entropy. The periodic cell has 120 sites and one defect, 9.4 Å from its images. Its size is fixed, as are the atoms at its second interface, 13.3 Å away through the Ir and 8.5 Å on the other side. The perfect crystal's cell has 108 sites, and meshes that are about as dense. A learned potential proposed the defect's forms and the hops between them, some of several atoms at once, from 4.5 Å into the Ir, where heights are negative, to 1.0 Å beyond the interface. The guest wasn't tried on the sites of the Ru or inside that, where it may lie lower. An optimiser of ours then relaxed on r²SCAN's forces the forms that might be lowest, and the forms and saddles of the lowest routes, aiming at 0.03 eV/Å, on 6 k-points and with a Gaussian smearing of 0.25 eV. Those runs had no spin. Hops in which atoms pass from site to site in a ring round the cell were left out. Each relaxed hop was traced from end to end, in steps that move no atom by more than about 1 Å, so a short one may have no points but its ends and its top. No frequencies were calculated. Each energy is a single point on 36 k-points, with a search for lower electronic states, extrapolated from a smearing of 0.15 eV. There the program solves a few k-points and interpolates to the rest, and the search's trials take a coarser mesh. The other methods are such single points on r²SCAN's deciding structures, on 36 k-points, scaled to their own volume of Ir: PBEsol (510 eV, lengths × 0.9959) and RPBE (510 eV, lengths × 1.011). Lengths, charges and moments are r²SCAN's. A route is a chain of hops that carries O on without end, at least partly along the named direction, and its migration barrier is its highest point over that defect's lowest form. Each activation energy counts from the lowest state in its own cell, so where the interface binds the mover it can have a higher one than the crystal and still carry more. An activation energy adds the cost of forming that defect from the lowest state of O in the same cell, with the host's atoms taken from or given to the perfect crystal. O was made to travel only as an interstitial.", "known_errors": "In random cases without a gap, a second search, twice as hard and on another potential, changed the easiest direction's value by 0.03 eV on average (2% of the mean value), and by over 0.1 eV in 4 of 32, and the other direction's by 0.02 eV on average (1% of the mean value), and by over 0.1 eV in 3 of 32. In tests, mostly of metals' grain boundaries, a new search in a cell of about twice the area changed the easiest direction's value by 0.15 eV on average (8% of the mean value), and by over 0.1 eV in 7 of 12, and the other direction's by 0.13 eV on average (6% of the mean value), and by over 0.1 eV in 3 of 11. One ordered boundary or interface at 0 K isn't a real one, which is more disordered and has many routes.", "lab_check": "This sort missed its lab check, of activation energies along wires' interfaces. Differences between liners or caps were off by 0.39 eV, or 128% of their measured size. Real liners and caps are often amorphous, and ours are crystals.", "clean_interface": {"method": "r²SCAN", "surface_cells_of_wire_and_partner": [1, 1], "angle_between_their_shortest_lattice_vectors_deg": 0.0, "wire_strain_percent": 0, "partner_principal_strains_percent": [0.5, 0.5], "wire_thickness_A": 13.3, "partner_thickness_A": 8.5, "wire_atoms_in_a_full_layer": 12, "wire_atoms_added_at_the_interface": 0, "wires_outer_layers": [{"atoms": 12, "spacing_from_the_partners_first_layer_A": 2.17}], "pairs_across_the_interface": {"Ir-Ru": {"shortest_A": 2.68, "within_3.44_A": {"pairs_per_nm2": 46.9, "mean_A": 2.68}}}, "work_of_separation_J_m2": 5.48, "work_of_parting_one_layer_within_the_wire_J_m2": 4.76, "found_by": "learned potentials' searches over translations and the number of the wire's atoms, with the lowest forms relaxed in r²SCAN. The orientation and termination were chosen, and the interface was kept sharp."}, "in_the_perfect_crystal": [{"defect": "O on a site", "searched": {"PET-MAD": {"starts": 5, "forms": 1}, "r²SCAN": {"forms": 1}}, "forms": [{"form": "A", "O": {"neighbours_A": {"Ir": [1.98, 1.98, 1.98]}, "next_atom_beyond_those_A": 2.99, "Voronoi_volume_A3": 13.6, "from_the_nearest_Ir_site_A": 1.2, "Bader_charge_e": -0.85}, "over_the_lowest_form_eV": {"r²SCAN": 0.0}}], "lowest_form_over_the_lowest_state_of_O_here_eV": {"r²SCAN": 0.0, "PBEsol": 0.0, "RPBE": 0.0}}, {"defect": "O as an interstitial", "searched": {"PET-MAD": {"starts": 23, "forms": 2, "paths": 8}, "r²SCAN": {"forms": 2, "paths": 2}}, "forms": [{"form": "A", "O": {"neighbours_A": {"Ir": [1.94, 1.94, 1.94, 1.94]}, "next_atom_beyond_those_A": 3.19, "Voronoi_volume_A3": 10.7, "Bader_charge_e": -0.95}, "over_the_lowest_form_eV": {"r²SCAN": 0.0}}, {"form": "B", "O": {"neighbours_A": {"Ir": [1.91, 1.92, 2.1, 2.11, 2.46, 2.48]}, "next_atom_beyond_those_A": 2.92, "Voronoi_volume_A3": 9.6, "Bader_charge_e": -0.93}, "over_the_lowest_form_eV": {"r²SCAN": 2.51}}], "lowest_form_over_the_lowest_state_of_O_here_eV": {"r²SCAN": 0.3, "PBEsol": 0.3, "RPBE": 0.42}, "main_hops": [{"hop": 1, "between_forms": ["A", "B"], "atoms_that_move_A": [["O", 1.28]], "O_at_the_top": {"neighbours_A": {"Ir": [1.91, 1.91, 1.91]}, "next_atom_beyond_those_A": 2.51, "Voronoi_volume_A3": 9.9, "Bader_charge_e": -0.94}, "top_over_its_two_ends_eV": {"r²SCAN": [2.56, 0.05]}, "top_over_the_lowest_form_eV": {"r²SCAN": 2.56}}], "lowest_route_in_any_direction": {"hops_in_a_repeat": 2, "repeat_A": 2.72, "highest_hop": 1, "migration_barrier_eV": {"r²SCAN": 2.56, "PBEsol": 2.35, "RPBE": 2.21}}}], "at_the_interface": [{"defect": "O on a site", "searched": {"PET-MAD": {"starts": 10, "forms": 2}, "r²SCAN": {"forms": 1}}, "forms": [{"form": "A", "O": {"height_A": -0.01, "neighbours_A": {"Ru": [1.95, 1.95, 1.95]}, "next_atom_beyond_those_A": 2.95, "Voronoi_volume_A3": 13.2, "from_the_nearest_Ir_site_A": 1.08, "Bader_charge_e": -0.85}, "over_the_lowest_form_eV": {"r²SCAN": 0.0}}], "lowest_form_over_the_lowest_state_of_O_here_eV": {"r²SCAN": 0.0, "PBEsol": 0.0, "RPBE": 0.0}}, {"defect": "O as an interstitial", "searched": {"PET-MAD": {"starts": 55, "forms": 9, "paths": 34}, "r²SCAN": {"forms": 1, "paths": 1}}, "forms": [{"form": "A", "O": {"height_A": 0.46, "neighbours_A": {"Ir": [1.9], "Ru": [1.92, 1.92, 1.92]}, "next_atom_beyond_those_A": 2.77, "Voronoi_volume_A3": 10.1, "Bader_charge_e": -0.97}, "over_the_lowest_form_eV": {"r²SCAN": 0.0}}], "lowest_form_over_the_lowest_state_of_O_here_eV": {"r²SCAN": 0.23, "PBEsol": 0.23, "RPBE": 0.38}, "main_hops": [{"hop": 1, "between_forms": ["A", "A"], "atoms_that_move_A": [["O", 2.72]], "O_at_the_top": {"height_A": 1.84, "neighbours_A": {"Ru": [1.86, 1.86, 1.87]}, "next_atom_beyond_those_A": 2.5, "Voronoi_volume_A3": 9.5, "Bader_charge_e": -0.98}, "top_over_its_two_ends_eV": {"r²SCAN": [1.44, 1.44]}, "top_over_the_lowest_form_eV": {"r²SCAN": 1.44}}], "lowest_route_along_[-101]": {"hops_in_a_repeat": 1, "repeat_A": {"[-101]": 2.72, "[1-21]": 0.0}, "highest_hop": 1, "migration_barrier_eV": {"r²SCAN": 1.44, "PBEsol": 1.34, "RPBE": 1.25}}, "lowest_route_along_[1-21]": {"hops_in_a_repeat": 1, "repeat_A": {"[-101]": 1.36, "[1-21]": 2.35}, "highest_hop": 1, "migration_barrier_eV": {"r²SCAN": 1.44, "PBEsol": 1.34, "RPBE": 1.25}}}], "result": {"in the perfect crystal": {"carried_in_r²SCAN_by": "O as an interstitial", "activation_energy_eV": {"r²SCAN": 2.86, "PBEsol": 2.65, "RPBE": 2.63}}, "along [-101]": {"carried_in_r²SCAN_by": "O as an interstitial", "activation_energy_eV": {"r²SCAN": 1.68, "PBEsol": 1.57, "RPBE": 1.63}}, "along [1-21]": {"carried_in_r²SCAN_by": "O as an interstitial", "activation_energy_eV": {"r²SCAN": 1.68, "PBEsol": 1.57, "RPBE": 1.63}}, "segregation_energy_eV_negative_if_bound": {"r²SCAN": -0.71, "PBEsol": -0.79, "RPBE": -0.71}, "easiest_top_over_the_lowest_state_in_the_perfect_crystal_eV": {"r²SCAN": 0.97, "PBEsol": 0.78, "RPBE": 0.91}, "easiest_direction_less_the_perfect_crystal_eV": {"r²SCAN": -1.19, "PBEsol": -1.08, "RPBE": -1.0}, "agreement": "The methods agree on the sign. In r²SCAN, PBEsol and RPBE the activation energy is lower along the interface. They span 0.19 eV, or 16% of the largest.", "with_the_segregation_energy_counted": {"about": "That difference plus the segregation energy is the change in the activation energy of the flux of O, while it's dilute and in equilibrium with the perfect crystal. A strongly bound one soon fills its sites, and then gains less.", "easiest_direction_less_the_perfect_crystal_eV": {"r²SCAN": -1.9, "PBEsol": -1.87, "RPBE": -1.72}, "agreement": "The methods agree on the sign. In r²SCAN, PBEsol and RPBE that flux has a lower activation energy along the interface. They span 0.18 eV, or 9% of the largest."}, "log10_rates": {"about": "The common logarithm of (kT/h) exp(−E/kT), per second, with that activation energy as E. The prefactor is assumed, and entropies and correlation are left out, so it may be off by a few powers of ten.", "at_100_C": {"easiest direction": {"r²SCAN": -9.8, "PBEsol": -8.3, "RPBE": -9.1, "spread": 1.5}, "perfect crystal": {"r²SCAN": -25.7, "PBEsol": -22.9, "RPBE": -22.6, "spread": 3.1}}, "at_400_C": {"easiest direction": {"r²SCAN": 0.6, "PBEsol": 1.4, "RPBE": 0.9, "spread": 0.8}, "perfect crystal": {"r²SCAN": -8.3, "PBEsol": -6.7, "RPBE": -6.5, "spread": 1.8}}}}, "structures": {"of": "O as an interstitial, at the interface, relaxed in r²SCAN", "cell_A": [[8.1561, 4.7089, 0.0], [-8.1561, 4.7089, 0.0], [0.0, 0.0, 21.8295]], "interface_at_z_A": 10.91, "symbols": "Ir Ru Ir Ru Ir Ru Ir Ru Ir Ru Ir Ru Ir Ru Ir Ru Ir Ru Ir Ru Ir Ru Ir Ru Ir Ir Ir Ir Ir Ru Ru Ru Ir Ir Ir Ir Ir Ru Ru Ru Ir Ir Ir Ir Ir Ru Ru Ru Ir Ir Ir Ir Ir Ru Ru Ru Ir Ir Ir Ir Ir Ru Ru Ru Ir Ir Ir Ir Ir Ru Ru Ru Ir Ir Ir Ir Ir Ru Ru Ru Ir Ir Ir Ir Ir Ru Ru Ru Ir Ir Ir Ir Ir Ru Ru Ru Ir Ir Ir Ir Ir Ru Ru Ru Ir Ir Ir Ir Ir Ru Ru Ru Ir Ir Ir Ir Ir Ru Ru Ru O", "lowest_form_A": [[-4.08, 3.92, 20.51], [-1.36, 2.36, 18.34], [-5.44, 6.28, 20.51], [-2.72, 4.71, 18.34], [-0.01, 1.57, 20.51], [2.71, 0.0, 18.34], [-1.36, 3.92, 20.51], [1.35, 2.36, 18.34], [-2.72, 6.28, 20.51], [-0.01, 4.71, 18.34], [1.35, 3.92, 20.51], [4.07, 2.36, 18.34], [-0.01, 6.28, 20.51], [2.71, 4.71, 18.34], [-1.36, 8.63, 20.51], [1.35, 7.06, 18.34], [4.07, 3.92, 20.51], [6.79, 2.36, 18.34], [2.71, 6.28, 20.51], [5.43, 4.71, 18.34], [1.35, 8.63, 20.51], [4.07, 7.06, 18.34], [5.43, 6.28, 20.51], [8.15, 4.71, 18.34], [-2.72, 3.14, 0.92], [-1.37, 2.36, 3.13], [-4.08, 3.92, 5.34], [-2.72, 3.14, 7.55], [-1.37, 2.36, 9.79], [-4.08, 3.92, 11.99], [-1.39, 2.38, 14.14], [-4.08, 3.92, 16.24], [-4.08, 5.5, 0.92], [-2.72, 4.71, 3.13], [-5.43, 6.28, 5.32], [-4.08, 5.49, 7.55], [-2.72, 4.71, 9.82], [-5.45, 6.28, 11.99], [-2.73, 4.71, 14.12], [-5.44, 6.28, 16.25], [1.36, 0.79, 0.92], [2.72, 0.0, 3.13], [-0.01, 1.58, 5.33], [1.39, 0.81, 7.5], [2.72, -0.0, 9.79], [-0.01, 1.77, 12.11], [2.74, 0.01, 14.14], [-0.01, 1.57, 16.23], [-0.0, 3.14, 0.92], [1.36, 2.36, 3.13], [-1.36, 3.93, 5.34], [-0.0, 3.14, 7.56], [1.36, 2.36, 9.79], [-1.37, 3.93, 11.99], [1.38, 2.37, 14.14], [-1.37, 3.93, 16.24], [-1.36, 5.49, 0.92], [-0.0, 4.7, 3.12], [-2.73, 6.28, 5.34], [-1.37, 5.49, 7.55], [-0.0, 4.71, 9.81], [-2.73, 6.27, 11.99], [-0.01, 4.71, 14.13], [-2.73, 6.27, 16.24], [2.71, 3.14, 0.92], [4.08, 2.36, 3.12], [1.35, 3.93, 5.34], [2.71, 3.14, 7.55], [4.07, 2.35, 9.81], [1.35, 3.93, 11.99], [4.07, 2.35, 14.13], [1.36, 3.93, 16.24], [1.36, 5.49, 0.92], [2.71, 4.71, 3.13], [-0.01, 6.27, 5.32], [1.36, 5.49, 7.55], [2.71, 4.71, 9.82], [-0.01, 6.28, 12.0], [2.71, 4.71, 14.12], [-0.01, 6.27, 16.25], [-0.0, 7.85, 0.92], [1.36, 7.06, 3.13], [-1.37, 8.63, 5.33], [-0.0, 7.81, 7.5], [1.36, 7.06, 9.79], [-1.54, 8.53, 12.11], [1.36, 7.03, 14.14], [-1.37, 8.63, 16.23], [5.43, 3.14, 0.92], [6.79, 2.35, 3.13], [4.07, 3.92, 5.34], [5.43, 3.14, 7.56], [6.79, 2.35, 9.79], [4.06, 3.92, 11.99], [6.78, 2.32, 14.14], [4.06, 3.92, 16.24], [4.07, 5.5, 0.92], [5.43, 4.71, 3.13], [2.72, 6.28, 5.34], [4.07, 5.49, 7.55], [5.42, 4.71, 9.79], [2.72, 6.27, 11.99], [5.4, 4.72, 14.14], [2.72, 6.27, 16.24], [2.71, 7.85, 0.92], [4.07, 7.07, 3.12], [1.36, 8.63, 5.33], [2.72, 7.85, 7.56], [4.08, 7.06, 9.81], [1.52, 8.53, 12.11], [4.08, 7.06, 14.13], [1.36, 8.63, 16.23], [6.79, 5.49, 0.92], [8.15, 4.71, 3.12], [5.42, 6.28, 5.32], [6.76, 5.52, 7.5], [8.15, 4.71, 9.47], [5.43, 6.28, 12.0], [8.15, 4.71, 14.14], [5.43, 6.28, 16.25], [-0.01, -0.0, 11.38]], "top_of_the_easiest_route_A": [[-4.08, 3.92, 20.51], [-1.36, 2.36, 18.34], [-5.44, 6.28, 20.51], [-2.72, 4.71, 18.34], [-0.01, 1.57, 20.51], [2.71, 0.0, 18.34], [-1.36, 3.92, 20.51], [1.35, 2.36, 18.34], [-2.72, 6.28, 20.51], [-0.01, 4.71, 18.34], [1.35, 3.92, 20.51], [4.07, 2.36, 18.34], [-0.01, 6.28, 20.51], [2.71, 4.71, 18.34], [-1.36, 8.63, 20.51], [1.35, 7.06, 18.34], [4.07, 3.92, 20.51], [6.79, 2.36, 18.34], [2.71, 6.28, 20.51], [5.43, 4.71, 18.34], [1.35, 8.63, 20.51], [4.07, 7.06, 18.34], [5.43, 6.28, 20.51], [8.15, 4.71, 18.34], [-2.72, 3.13, 0.92], [-1.36, 2.34, 3.13], [-4.08, 3.91, 5.33], [-2.73, 3.12, 7.55], [-1.36, 2.32, 9.79], [-4.09, 3.9, 11.97], [-1.37, 2.4, 14.42], [-4.09, 3.93, 16.23], [-4.08, 5.48, 0.92], [-2.72, 4.7, 3.12], [-5.44, 6.26, 5.33], [-4.08, 5.47, 7.54], [-2.72, 4.69, 9.8], [-5.4, 6.26, 11.98], [-2.73, 4.7, 14.11], [-5.44, 6.27, 16.23], [1.35, 0.78, 0.92], [2.71, -0.01, 3.12], [-0.01, 1.55, 5.34], [1.36, 0.76, 7.53], [2.72, -0.03, 9.78], [0.24, 1.5, 11.81], [2.72, -0.02, 14.1], [0.03, 1.56, 16.28], [-0.0, 3.13, 0.92], [1.36, 2.34, 3.12], [-1.36, 3.91, 5.34], [-0.0, 3.12, 7.54], [1.39, 2.35, 9.74], [-1.37, 3.92, 11.98], [1.36, 2.34, 14.11], [-1.37, 4.01, 16.3], [-1.36, 5.49, 0.92], [-0.0, 4.7, 3.12], [-2.72, 6.26, 5.33], [-1.36, 5.47, 7.55], [-0.01, 4.69, 9.8], [-2.7, 6.25, 11.98], [-0.0, 4.7, 14.11], [-2.73, 6.28, 16.23], [2.71, 3.13, 0.92], [4.08, 2.34, 3.12], [1.35, 3.91, 5.33], [2.73, 3.12, 7.52], [4.08, 2.32, 9.78], [1.36, 3.9, 11.97], [4.08, 2.35, 14.1], [1.35, 3.93, 16.23], [1.35, 5.48, 0.92], [2.71, 4.7, 3.12], [-0.01, 6.26, 5.33], [1.35, 5.47, 7.54], [2.71, 4.68, 9.78], [-0.03, 6.25, 11.98], [2.71, 4.69, 14.1], [-0.0, 6.28, 16.23], [-0.0, 7.84, 0.92], [1.35, 7.05, 3.12], [-1.36, 8.61, 5.33], [-0.0, 7.82, 7.53], [1.35, 7.03, 9.78], [-1.37, 8.56, 11.96], [1.34, 7.06, 14.1], [-1.37, 8.63, 16.23], [5.43, 3.13, 0.92], [6.79, 2.34, 3.12], [4.08, 3.91, 5.32], [5.43, 3.11, 7.53], [6.79, 2.33, 9.78], [4.05, 3.87, 11.96], [6.79, 2.33, 14.11], [4.06, 3.92, 16.23], [4.07, 5.49, 0.92], [5.43, 4.7, 3.12], [2.71, 6.26, 5.33], [4.07, 5.47, 7.53], [5.42, 4.66, 9.75], [2.67, 6.26, 11.98], [5.39, 4.69, 14.13], [2.7, 6.27, 16.23], [2.71, 7.84, 0.92], [4.07, 7.05, 3.12], [1.35, 8.62, 5.32], [2.7, 7.83, 7.52], [4.04, 7.06, 9.74], [1.37, 8.58, 11.96], [4.06, 7.05, 14.11], [1.36, 8.63, 16.23], [6.79, 5.49, 0.92], [8.15, 4.7, 3.12], [5.43, 6.26, 5.34], [6.79, 5.47, 7.54], [8.16, 4.66, 9.75], [5.19, 6.21, 11.82], [8.19, 4.69, 14.13], [5.39, 6.27, 16.28], [-1.36, 1.53, 12.76]]}, "run_times": ["search for forms and paths on the learned potential PET-MAD, 12 runs (108 to 121 atoms): 2 to 273 s each on 8 vCPUs (AMD EPYC, Intel Xeon).", "search for forms and paths on the learned potential PET-MAD (121 atoms): 653 s on 16 vCPUs (Intel Xeon).", "r²SCAN relaxations of forms, paths and saddles in the DFT code, 4 runs (120 to 121 atoms): 433 to 3,455 s each on 16 vCPUs (AMD EPYC, Intel Xeon).", "r²SCAN single point, with a search for lower electronic states, in the DFT code, 4 runs (109 to 120 atoms): 42 to 51 s each on one H100.", "PBEsol stresses of the perfect crystal, for its lattice, in the DFT code (1 atoms): 5 s on 16 vCPUs (AMD EPYC).", "PBEsol single point, with a search for lower electronic states, in the DFT code, 3 runs (108 to 120 atoms): 25 to 28 s each on one H100.", "RPBE stresses of the perfect crystal, for its lattice, in the DFT code (1 atoms): 5 s on 16 vCPUs (AMD EPYC).", "RPBE single point, with a search for lower electronic states, in the DFT code, 3 runs (108 to 120 atoms): 28 to 37 s each on one H100.", "r²SCAN single point, with a search for lower electronic states, in the DFT code, 3 runs (108 to 121 atoms): 643 to 931 s each on 16 vCPUs (AMD EPYC, Intel Xeon, Intel Xeon 6975P-C).", "PBEsol single point, with a search for lower electronic states, in the DFT code, 4 runs (109 to 121 atoms): 147 to 520 s each on 16 vCPUs (AMD EPYC, AMD EPYC 9755, Intel Xeon).", "RPBE single point, with a search for lower electronic states, in the DFT code, 4 runs (109 to 121 atoms): 209 to 713 s each on 16 vCPUs (AMD EPYC 9755, Intel Xeon).", "r²SCAN single point, with a search for lower electronic states, in the DFT code, 2 runs (108 to 120 atoms): 49 to 50 s each on one H200.", "r²SCAN relaxations of forms, paths and saddles in the DFT code, 5 runs (108 to 109 atoms): 278 to 2,405 s each on 8 vCPUs (AMD EPYC, Intel Xeon).", "PBEsol single point, with a search for lower electronic states, in the DFT code (108 atoms): 22 s on one H200.", "RPBE single point, with a search for lower electronic states, in the DFT code (108 atoms): 22 s on one H200."]}